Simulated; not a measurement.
{"material": "P6₃/mmc MoS₂(0001) on C2/c Bi₂Se₃O₁₀(110)", "family": "junctions of semiconductors and insulators", "design": {"substrate": "Bi2Se3O10", "film": "MoS2", "fit": 1}, "method": "One abrupt interface between two stoichiometric slabs in vacuum, at 0 K, with the film strained to the substrate. Indices are on the axes of each space group's standard setting. Each crystal was relaxed beforehand in r²SCAN+rVV10 in VASP. The learned potential PET-MAD ranked its faces and endings, and with D3 chose the arrangement, and but for magnetic metals and some other magnets set the film's thinning and inner displacements and each slab's far face, which DFT holds as they are. r²SCAN+rVV10 in our DFT code (PAW, 480 eV, dipole correction) relaxed up to 6 Å on each side of the interface, and the same atoms of each slab alone, for up to three pairs of endings. The values are those of the pair with the highest work of separation less the cost of its two cuts, which is the potential's less what the bare slabs gain in DFT. Band edges are those of the unstrained bulk crystals in HSE06, plus any spin–orbit shift, lined up by the atoms' potentials in each slab's middle, and followed to the interface along any field there. The spin–orbit shifts of Bi₂Se₃O₁₀ are HSE06's own, on that build. They're how far the whole zone's edges move, against the mean potential, when the coupling is turned on. The spin–orbit shifts of MoS₂ are from r²SCAN in VASP.", "check_against_measurements": {"summary": "The valence offsets were compared with published measurements on 103 pairs, whatever face was measured, and the conduction offsets on 40, many of them derived from measured gaps. They were 0.91 and 0.93 eV off (root mean square). Half of the valence offsets were within 0.38 eV, but 19 missed by over 1 eV, and the worst by 3.9 eV. Sorted afterwards, those with a face that is said to be made neutral by a partly filled plane, or with a warning of a field, did no better than predicting no change, and those with a gap of over 6 eV were about 1.2 eV off. The work and the dipole are unchecked. About a fifth of the library was added after this comparison: most of its magnets, ordered alloys and semimetals, every crystal of over 24 atoms, and those with Pr, Nd or a noble gas.", "properties": {"valence offset": {"bar": "missed, with a mean error in a change of 0.92 eV, against a bar of 0.35 and 1.76 for predicting no change", "least_change_taken_as_resolved": "0.95 eV"}, "conduction offset": {"bar": "missed, with a mean error in a change of 0.70 eV, against a bar of 0.35 and 1.42 for predicting no change", "least_change_taken_as_resolved": "0.95 eV"}}}, "known_limit": "Our DFT code often warns that a k-mesh, which is shifted off Γ, lacks the crystal's symmetry. For 107 bulk crystals with that warning, the HSE06 gaps were within 0.1 eV of VASP's. Its effect on the slabs is untested.", "warnings": ["Only those faces of Bi₂Se₃O₁₀ that have small cells were tried, so it may have one of lower energy.", "Nothing tests how far the two crystals would react in time, or whether this interface could be grown. Other faces, endings or oxygen contents can give very different values."], "caution": "Some of these results are doubtful; see the notes after them.", "substrate": {"formula": "Bi2Se3O10", "space_group": "C2/c", "lattice_lengths_A": [15.754, 7.417, 8.029], "face": "(110)", "cells_in_the_ending": 1, "outer_planes_before_relaxing": "O, O at 0.3 Å, Se at 0.6 Å, O at 1.0 Å (the cut goes through a plane of O₂, and leaves it partly filled, with O)", "on_the_relaxed_bare_face": "each element's outermost atom lies at a depth of 0.0 Å for O, 0.4 Å for Se and 1.9 Å for Bi", "hse06_gap_eV": 4.45, "r2scan_rvv10_gap_without_spin_orbit_coupling_eV": 3.95, "spin_orbit_coupling_included": true, "bare_ionisation_energy_eV": 7.98, "bare_electron_affinity_eV": 3.53}, "film": {"formula": "MoS2", "space_group": "P6_3/mmc", "lattice_lengths_A": [3.175, 3.175, 12.402], "face": "(0001)", "cells_in_the_ending": 1, "outer_planes_before_relaxing": "S, Mo at 1.6 Å", "on_the_relaxed_bare_face": "each element's outermost atom lies at a depth of 0.0 Å for S and 1.6 Å for Mo", "note": "The lattice lengths are the unstrained crystal's, and the bare levels the strained film's.", "hse06_gap_eV": 1.45, "r2scan_rvv10_gap_without_spin_orbit_coupling_eV": 1.01, "spin_orbit_coupling_included": true, "bare_ionisation_energy_eV": 5.73, "bare_electron_affinity_eV": 4.29}, "fit": "15 cells of MoS₂(0001) on 2 of Bi₂Se₃O₁₀(110), with [11-20] along [1-12], in 131.0 Å² and 360 atoms; the film is strained by +1.6% and −1.5% in the plane and +0.5% along its normal", "values": {"valence_offset_eV": 2.21, "conduction_offset_eV": -0.79, "work_of_separation_J_per_m2": 0.2, "shortest_distance_across_A": 2.96, "interface_dipole_eV": -0.04, "alignment": "straddling (type I), with the lower conduction edge in MoS₂ and the higher valence edge in MoS₂"}, "standard_errors": {}, "definitions": {"valence_offset_eV": "The film's valence edge less the substrate's.", "conduction_offset_eV": "The film's conduction edge less the substrate's.", "work_of_separation_J_per_m2": "The energy to part the interface into two relaxed slabs, with the film still strained.", "shortest_distance_across_A": "The shortest distance between an atom of the substrate and one of the film.", "interface_dipole_eV": "How far joining raises the film's levels against the substrate's, from where a common vacuum level puts them."}, "search": ["the learned potential PET-MAD, with D3's dispersion, relaxed 32 placings, and has a work of separation of 0.24 J/m² for this one", "Bi₂Se₃O₁₀ ends, before relaxing and in one cell of its face, in O, O at 0.3 Å, Se at 0.6 Å, O at 1.0 Å (the cut goes through a plane of O₂, and leaves it partly filled, with O)", "MoS₂ ends, before relaxing and in one cell of its face, in S, Mo at 1.6 Å"], "other_endings": [], "bonding": "shortest distance across 2.96 Å (S–O, the film's atom first); contacts within 1.17 times their covalent radii and 0.7 Å of both atoms' shortest: none", "structure": {"cell_A": [[4.99, 8.159, 0.0], [-11.068, 8.159, 0.0], [0.0, 0.0, 57.6]], "symbols": "O O Se O Bi Se O O O O Se O O O Bi Bi O O O Se O O O O Se Bi O Se O O O O Se O Bi Se O O O O Se O O O Bi Bi O O O Se O O O O Se Bi O Se O O O O Se O Bi Se O O O O Se O O O Bi Bi O O O Se O O O O Se Bi O Se O O O O Se O Bi Se O O O O Se O O O Bi Bi O O O Se O O O O Se Bi O Se O O O O Se O Bi Se O O O O Se O O O Bi Bi O O O Se O O O O Se Bi O Se O O O O Se O Bi Se O O O O Se O O O Bi Bi O O O Se O O O O Se Bi O Se O O S Mo S S Mo S S Mo S S Mo S S Mo S S Mo S S Mo S S Mo S S Mo S S Mo S S Mo S S Mo S S Mo S S Mo S S Mo S S Mo S S Mo S S Mo S S Mo S S Mo S S Mo S S Mo S S Mo S S Mo S S Mo S S Mo S S Mo S S Mo S S Mo S S Mo S S Mo S S Mo S S Mo S S Mo S S Mo S S Mo S S Mo S S Mo S S Mo S S Mo S S Mo S S Mo S S Mo S S Mo S S Mo S S Mo S S Mo S S Mo S S Mo S S Mo S S Mo S S Mo S S Mo S S Mo S S Mo S S Mo S S Mo S S Mo S S Mo S S Mo S", "substrate_atoms": 180, "positions_from_the_learned_potential_A": [[-4.92, 12.13, 6.81], [0.62, 4.83, 7.42], [-0.94, 5.34, 7.23], [-7.79, 12.88, 8.08], [-6.05, 11.59, 8.68], [2.95, 6.4, 8.24], [-6.53, 8.93, 8.58], [-6.6, 15.15, 8.67], [-9.15, 8.04, 8.58], [-1.41, 5.19, 8.97], [-7.99, 8.96, 9.3], [-3.95, 10.49, 9.36], [-8.4, 10.56, 9.31], [2.06, 6.28, 9.72], [1.12, 4.25, 9.88], [-2.17, 6.79, 10.39], [-6.33, 12.92, 10.68], [-3.91, 8.29, 11.04], [-8.04, 8.4, 10.86], [-4.07, 9.92, 10.92], [-0.06, 5.46, 11.47], [0.16, 2.53, 11.74], [2.41, 4.17, 11.79], [-5.59, 10.17, 11.5], [-7.06, 12.59, 12.23], [1.8, 7.69, 12.31], [-7.16, 14.27, 12.74], [-0.03, 4.95, 13.14], [-1.82, 8.02, 13.15], [-1.69, 5.17, 13.46], [-7.43, 9.19, 13.47], [0.73, 6.35, 13.77], [-9.08, 9.42, 13.78], [-5.0, 8.26, 14.18], [-5.97, 14.82, 14.6], [-5.07, 9.92, 14.77], [-6.72, 12.39, 15.11], [-0.37, 1.88, 15.14], [1.61, 3.77, 15.35], [-9.01, 8.92, 15.47], [-8.09, 12.57, 16.02], [-1.12, 5.97, 16.06], [2.9, 6.05, 16.22], [-5.83, 9.61, 16.27], [1.08, 7.64, 16.52], [0.87, 1.93, 17.01], [4.74, 8.13, 17.26], [-0.95, 3.53, 17.31], [-8.0, 11.76, 17.47], [-1.03, 5.17, 17.51], [-8.14, 8.82, 18.06], [0.34, 5.8, 18.19], [2.32, 7.69, 18.4], [-5.44, 13.5, 18.42], [3.98, 7.81, 18.76], [-6.19, 11.07, 18.93], [-4.12, 9.48, 19.35], [-8.06, 8.32, 19.75], [1.22, 3.23, 19.76], [-9.72, 8.54, 20.06], [-7.43, 12.56, 20.07], [-7.3, 9.72, 20.38], [1.98, 4.63, 20.39], [-5.0, 11.63, 20.79], [0.16, 1.88, 21.22], [-5.08, 13.3, 21.32], [4.49, 7.54, 22.05], [-0.46, 5.41, 21.72], [1.77, 7.07, 21.8], [2.01, 4.1, 22.07], [2.97, 7.8, 22.64], [-9.11, 9.25, 22.69], [-5.18, 9.45, 22.44], [-5.78, 12.95, 22.88], [-6.91, 10.92, 23.16], [0.82, 5.3, 23.63], [-0.16, 3.28, 23.78], [-0.74, 7.18, 24.11], [2.84, 7.22, 24.19], [-9.16, 8.75, 24.28], [-7.67, 12.53, 24.55], [-8.02, 9.71, 24.99], [-5.53, 10.65, 24.88], [-10.63, 8.81, 24.99], [-1.03, 3.22, 25.28], [-6.12, 14.3, 24.87], [-1.25, 4.93, 25.39], [-8.18, 12.36, 26.27], [1.29, 4.57, 26.01], [-7.43, 13.84, 26.66], [-1.88, 3.97, 6.81], [-2.42, 12.99, 7.42], [-3.98, 13.5, 7.23], [-4.75, 4.72, 8.08], [-3.01, 3.43, 8.68], [-5.07, 6.4, 8.24], [1.5, 8.93, 8.58], [-3.56, 6.99, 8.67], [-1.12, 8.04, 8.58], [-4.44, 13.35, 8.97], [0.04, 8.96, 9.3], [-0.91, 2.33, 9.36], [-0.37, 10.56, 9.31], [-5.97, 6.28, 9.72], [-1.92, 12.41, 9.88], [-5.21, 14.95, 10.39], [-3.29, 4.76, 10.68], [4.12, 8.29, 11.04], [-0.01, 8.4, 10.86], [-1.03, 1.76, 10.92], [-3.1, 13.62, 11.47], [-2.88, 10.69, 11.74], [-5.62, 4.17, 11.79], [-2.55, 2.01, 11.5], [-4.02, 4.43, 12.23], [-6.23, 7.69, 12.31], [-4.12, 6.11, 12.74], [-3.07, 13.11, 13.14], [-9.84, 8.02, 13.15], [-4.73, 13.33, 13.46], [0.6, 9.19, 13.47], [-7.3, 6.35, 13.77], [-1.06, 9.42, 13.78], [3.03, 8.26, 14.18], [-2.93, 6.66, 14.6], [-2.03, 1.76, 14.77], [-3.68, 4.23, 15.11], [-3.41, 10.04, 15.14], [-1.43, 11.93, 15.35], [-0.98, 8.92, 15.47], [-5.05, 4.41, 16.02], [-4.16, 14.13, 16.06], [-5.13, 6.05, 16.22], [2.2, 9.61, 16.27], [-6.95, 7.64, 16.52], [-2.17, 10.09, 17.01], [-3.29, 8.13, 17.26], [-3.99, 11.68, 17.31], [0.03, 11.76, 17.47], [-4.07, 13.33, 17.51], [-0.11, 8.82, 18.06], [-7.69, 5.8, 18.19], [-5.71, 7.69, 18.4], [-2.4, 5.34, 18.42], [-4.05, 7.81, 18.76], [-3.15, 2.91, 18.93], [-1.08, 1.32, 19.35], [-0.03, 8.32, 19.75], [-1.82, 11.39, 19.76], [-1.69, 8.54, 20.06], [-4.39, 4.4, 20.07], [0.73, 9.72, 20.38], [-6.05, 4.63, 20.39], [-1.96, 3.47, 20.79], [-2.9, 10.06, 21.2], [-2.05, 5.15, 21.28], [-3.46, 7.57, 22.13], [-3.48, 13.56, 21.73], [-6.16, 7.02, 21.78], [-1.04, 12.26, 22.05], [-5.01, 7.82, 22.64], [-1.12, 9.44, 22.72], [2.84, 9.45, 22.56], [-2.79, 4.81, 22.82], [1.07, 10.95, 23.08], [-7.12, 5.35, 23.65], [-3.21, 11.59, 23.94], [-8.73, 7.15, 24.34], [-5.18, 7.32, 24.2], [-1.1, 8.79, 24.24], [-4.83, 4.4, 24.44], [0.13, 9.62, 24.95], [-2.59, 2.74, 24.89], [-2.52, 8.83, 25.05], [-4.09, 11.35, 25.42], [-3.02, 6.16, 24.76], [-4.59, 12.94, 25.77], [-5.14, 4.2, 26.2], [-1.67, 13.04, 26.16], [-4.06, 5.47, 26.61], [0.06, 8.94, 50.79], [0.02, 7.12, 49.24], [0.06, 8.94, 47.68], [0.04, 7.13, 44.63], [0.08, 8.95, 43.08], [0.04, 7.13, 41.52], [0.08, 8.94, 38.4], [0.03, 7.13, 36.84], [0.08, 8.94, 35.29], [0.04, 7.14, 32.24], [0.09, 8.95, 30.69], [0.05, 7.14, 29.12], [1.61, 6.22, 50.79], [1.57, 4.4, 49.24], [1.61, 6.22, 47.68], [1.58, 4.41, 44.63], [1.63, 6.23, 43.08], [1.58, 4.41, 41.52], [1.63, 6.23, 38.4], [1.58, 4.41, 36.84], [1.63, 6.23, 35.29], [1.59, 4.42, 32.24], [1.64, 6.25, 30.69], [1.6, 4.42, 29.15], [-7.91, 11.66, 50.79], [-7.95, 9.84, 49.24], [-7.91, 11.66, 47.68], [-7.94, 9.85, 44.63], [-7.89, 11.67, 43.08], [-7.94, 9.85, 41.52], [-7.89, 11.66, 38.4], [-7.94, 9.84, 36.84], [-7.89, 11.66, 35.29], [-7.93, 9.85, 32.24], [-7.87, 11.66, 30.69], [-7.92, 9.85, 29.12], [-3.26, 3.5, 50.79], [1.68, 9.84, 49.24], [-3.26, 3.5, 47.68], [1.7, 9.85, 44.63], [-3.25, 3.51, 43.08], [1.7, 9.85, 41.52], [-3.25, 3.51, 38.4], [1.7, 9.84, 36.84], [-3.25, 3.51, 35.29], [1.71, 9.85, 32.25], [-3.22, 3.5, 30.7], [1.71, 9.86, 29.13], [3.28, 8.94, 50.79], [3.23, 7.12, 49.24], [3.28, 8.94, 47.68], [3.25, 7.13, 44.63], [3.29, 8.95, 43.08], [3.25, 7.13, 41.52], [3.29, 8.94, 38.4], [3.25, 7.13, 36.84], [3.29, 8.94, 35.29], [3.26, 7.14, 32.24], [3.3, 8.96, 30.69], [3.26, 7.16, 29.14], [-6.24, 14.38, 50.79], [-6.29, 12.56, 49.24], [-6.24, 14.38, 47.68], [-6.27, 12.57, 44.63], [-6.23, 14.39, 43.08], [-6.27, 12.57, 41.52], [-6.23, 14.38, 38.4], [-6.27, 12.56, 36.84], [-6.23, 14.38, 35.29], [-6.26, 12.57, 32.24], [-6.22, 14.39, 30.68], [-6.24, 12.56, 29.14], [-4.7, 11.66, 50.79], [-4.74, 9.84, 49.24], [-4.69, 11.66, 47.68], [-4.72, 9.85, 44.63], [-4.68, 11.67, 43.08], [-4.72, 9.85, 41.52], [-4.68, 11.66, 38.4], [-4.73, 9.84, 36.84], [-4.68, 11.66, 35.29], [-4.72, 9.85, 32.24], [-4.67, 11.66, 30.7], [-4.71, 9.85, 29.13], [-3.15, 8.94, 50.79], [-3.19, 7.12, 49.24], [-3.15, 8.94, 47.68], [-3.18, 7.13, 44.63], [-3.13, 8.95, 43.08], [-3.18, 7.13, 41.52], [-3.13, 8.94, 38.4], [-3.18, 7.13, 36.84], [-3.13, 8.94, 35.29], [-3.16, 7.14, 32.24], [-3.12, 8.95, 30.69], [-3.17, 7.14, 29.13], [-1.6, 6.22, 50.79], [-1.64, 4.4, 49.24], [-1.6, 6.22, 47.68], [-1.63, 4.41, 44.63], [-1.58, 6.23, 43.08], [-1.63, 4.41, 41.52], [-1.58, 6.23, 38.4], [-1.63, 4.41, 36.84], [-1.59, 6.23, 35.29], [-1.61, 4.42, 32.24], [-1.57, 6.23, 30.68], [-1.62, 4.41, 29.12], [-0.05, 3.5, 50.79], [-0.09, 1.68, 49.24], [-0.05, 3.5, 47.68], [-0.08, 1.69, 44.63], [-0.04, 3.51, 43.08], [-0.08, 1.69, 41.52], [-0.04, 3.51, 38.4], [-0.08, 1.69, 36.84], [-0.04, 3.51, 35.29], [-0.06, 1.7, 32.24], [-0.03, 3.51, 30.68], [-0.07, 1.7, 29.12], [-9.57, 8.94, 50.79], [-9.61, 7.12, 49.24], [-9.57, 8.94, 47.68], [-9.6, 7.13, 44.63], [-9.55, 8.95, 43.08], [-9.6, 7.13, 41.52], [-9.56, 8.94, 38.4], [-9.6, 7.13, 36.84], [-9.56, 8.94, 35.29], [-9.59, 7.14, 32.23], [-9.55, 8.96, 30.67], [-9.59, 7.13, 29.11], [-8.02, 6.22, 50.79], [-3.08, 12.56, 49.24], [-8.02, 6.22, 47.68], [-3.06, 12.57, 44.63], [-8.01, 6.23, 43.08], [-3.06, 12.57, 41.52], [-8.01, 6.23, 38.4], [-3.06, 12.56, 36.84], [-8.01, 6.23, 35.29], [-3.06, 12.58, 32.25], [-8.0, 6.23, 30.68], [-3.06, 12.56, 29.13], [-1.48, 11.66, 50.79], [-1.53, 9.84, 49.24], [-1.48, 11.66, 47.68], [-1.51, 9.85, 44.63], [-1.47, 11.67, 43.08], [-1.51, 9.85, 41.52], [-1.47, 11.66, 38.4], [-1.51, 9.84, 36.84], [-1.47, 11.66, 35.29], [-1.51, 9.84, 32.25], [-1.48, 11.66, 30.71], [-1.5, 9.86, 29.13], [-6.36, 8.94, 50.79], [-6.4, 7.12, 49.24], [-6.36, 8.94, 47.68], [-6.39, 7.13, 44.63], [-6.34, 8.95, 43.08], [-6.39, 7.13, 41.52], [-6.34, 8.94, 38.4], [-6.39, 7.13, 36.84], [-6.34, 8.94, 35.29], [-6.38, 7.14, 32.24], [-6.33, 8.95, 30.68], [-6.37, 7.13, 29.12], [-4.81, 6.22, 50.79], [-4.85, 4.4, 49.24], [-4.81, 6.22, 47.68], [-4.84, 4.41, 44.63], [-4.79, 6.23, 43.08], [-4.84, 4.41, 41.52], [-4.8, 6.23, 38.4], [-4.84, 4.41, 36.84], [-4.8, 6.23, 35.29], [-4.83, 4.42, 32.25], [-4.79, 6.25, 30.69], [-4.84, 4.4, 29.19]], "relaxed_positions_A": [[-4.92, 12.13, 6.81], [0.62, 4.83, 7.42], [-0.94, 5.34, 7.23], [-7.79, 12.88, 8.08], [-6.05, 11.59, 8.68], [2.95, 6.4, 8.24], [-6.53, 8.93, 8.58], [-6.6, 15.15, 8.67], [-9.15, 8.04, 8.58], [-1.41, 5.19, 8.97], [-7.99, 8.96, 9.3], [-3.95, 10.49, 9.36], [-8.4, 10.56, 9.31], [2.06, 6.28, 9.72], [1.12, 4.25, 9.88], [-2.17, 6.79, 10.39], [-6.33, 12.92, 10.68], [-3.91, 8.29, 11.04], [-8.04, 8.4, 10.86], [-4.07, 9.92, 10.92], [-0.06, 5.46, 11.47], [0.16, 2.53, 11.74], [2.41, 4.17, 11.79], [-5.59, 10.17, 11.5], [-7.06, 12.59, 12.23], [1.8, 7.69, 12.31], [-7.16, 14.27, 12.74], [-0.03, 4.95, 13.14], [-1.82, 8.02, 13.15], [-1.69, 5.17, 13.46], [-7.43, 9.19, 13.47], [0.73, 6.35, 13.77], [-9.08, 9.42, 13.78], [-5.0, 8.26, 14.18], [-5.97, 14.82, 14.6], [-5.07, 9.92, 14.77], [-6.72, 12.39, 15.11], [-0.37, 1.88, 15.14], [1.61, 3.77, 15.35], [-9.01, 8.92, 15.47], [-8.09, 12.57, 16.02], [-1.12, 5.97, 16.06], [2.9, 6.05, 16.22], [-5.83, 9.61, 16.27], [1.08, 7.64, 16.52], [0.87, 1.93, 17.01], [4.74, 8.13, 17.26], [-0.95, 3.53, 17.31], [-8.0, 11.76, 17.47], [-1.03, 5.17, 17.51], [-8.14, 8.82, 18.06], [0.34, 5.8, 18.19], [2.32, 7.69, 18.4], [-5.44, 13.5, 18.42], [3.98, 7.81, 18.76], [-6.19, 11.07, 18.93], [-4.12, 9.48, 19.35], [-8.06, 8.32, 19.75], [1.22, 3.23, 19.76], [-9.72, 8.54, 20.06], [-7.43, 12.56, 20.07], [-7.3, 9.72, 20.38], [1.98, 4.63, 20.39], [-5.0, 11.63, 20.79], [0.17, 1.87, 21.23], [-5.08, 13.3, 21.32], [4.51, 7.57, 21.99], [-0.47, 5.44, 21.71], [1.8, 7.06, 21.75], [2.0, 4.1, 22.06], [2.99, 7.79, 22.59], [-9.08, 9.25, 22.66], [-5.19, 9.43, 22.43], [-5.8, 12.96, 22.86], [-6.9, 10.92, 23.15], [0.81, 5.3, 23.64], [-0.15, 3.26, 23.77], [-0.69, 7.2, 24.2], [2.88, 7.17, 24.13], [-9.15, 8.75, 24.24], [-7.64, 12.51, 24.57], [-8.02, 9.72, 24.96], [-5.51, 10.63, 24.86], [-10.63, 8.8, 24.93], [-1.01, 3.2, 25.27], [-6.11, 14.28, 24.88], [-1.26, 4.9, 25.37], [-8.19, 12.35, 26.27], [1.29, 4.58, 25.97], [-7.41, 13.82, 26.66], [-1.88, 3.97, 6.81], [-2.42, 12.99, 7.42], [-3.98, 13.5, 7.23], [-4.75, 4.72, 8.08], [-3.01, 3.43, 8.68], [-5.07, 6.4, 8.24], [1.5, 8.93, 8.58], [-3.56, 6.99, 8.67], [-1.12, 8.04, 8.58], [-4.44, 13.35, 8.97], [0.04, 8.96, 9.3], [-0.91, 2.33, 9.36], [-0.37, 10.56, 9.31], [-5.97, 6.28, 9.72], [-1.92, 12.41, 9.88], [-5.21, 14.95, 10.39], [-3.29, 4.76, 10.68], [4.12, 8.29, 11.04], [-0.01, 8.4, 10.86], [-1.03, 1.76, 10.92], [-3.1, 13.62, 11.47], [-2.88, 10.69, 11.74], [-5.62, 4.17, 11.79], [-2.55, 2.01, 11.5], [-4.02, 4.43, 12.23], [-6.23, 7.69, 12.31], [-4.12, 6.11, 12.74], [-3.07, 13.11, 13.14], [-9.84, 8.02, 13.15], [-4.73, 13.33, 13.46], [0.6, 9.19, 13.47], [-7.3, 6.35, 13.77], [-1.06, 9.42, 13.78], [3.03, 8.26, 14.18], [-2.93, 6.66, 14.6], [-2.03, 1.76, 14.77], [-3.68, 4.23, 15.11], [-3.41, 10.04, 15.14], [-1.43, 11.93, 15.35], [-0.98, 8.92, 15.47], [-5.05, 4.41, 16.02], [-4.16, 14.13, 16.06], [-5.13, 6.05, 16.22], [2.2, 9.61, 16.27], [-6.95, 7.64, 16.52], [-2.17, 10.09, 17.01], [-3.29, 8.13, 17.26], [-3.99, 11.68, 17.31], [0.03, 11.76, 17.47], [-4.07, 13.33, 17.51], [-0.11, 8.82, 18.06], [-7.69, 5.8, 18.19], [-5.71, 7.69, 18.4], [-2.4, 5.34, 18.42], [-4.05, 7.81, 18.76], [-3.15, 2.91, 18.93], [-1.08, 1.32, 19.35], [-0.03, 8.32, 19.75], [-1.82, 11.39, 19.76], [-1.69, 8.54, 20.06], [-4.39, 4.4, 20.07], [0.73, 9.72, 20.38], [-6.05, 4.63, 20.39], [-1.96, 3.47, 20.79], [-2.88, 10.05, 21.21], [-2.06, 5.15, 21.27], [-3.46, 7.58, 22.08], [-3.48, 13.56, 21.73], [-6.15, 7.0, 21.75], [-1.04, 12.25, 22.06], [-5.01, 7.8, 22.6], [-1.08, 9.37, 22.67], [2.84, 9.43, 22.56], [-2.81, 4.82, 22.8], [1.08, 10.95, 23.1], [-7.13, 5.32, 23.66], [-3.16, 11.52, 23.9], [-8.7, 7.16, 24.3], [-5.16, 7.28, 24.16], [-1.12, 8.8, 24.23], [-4.76, 4.41, 24.46], [0.04, 9.72, 24.95], [-2.57, 2.68, 24.88], [-2.59, 8.82, 24.95], [-4.06, 11.31, 25.38], [-3.03, 6.16, 24.77], [-4.51, 12.93, 25.67], [-5.11, 4.21, 26.22], [-1.67, 12.94, 26.12], [-4.11, 5.55, 26.61], [0.09, 8.96, 50.9], [0.05, 7.14, 49.34], [0.09, 8.96, 47.79], [0.06, 7.15, 44.73], [0.1, 8.97, 43.18], [0.06, 7.15, 41.62], [0.1, 8.97, 38.5], [0.06, 7.15, 36.95], [0.1, 8.97, 35.39], [0.04, 7.12, 32.29], [0.09, 8.95, 30.74], [0.04, 7.13, 29.17], [1.64, 6.24, 50.9], [1.59, 4.42, 49.34], [1.64, 6.24, 47.79], [1.61, 4.43, 44.73], [1.65, 6.25, 43.18], [1.61, 4.43, 41.62], [1.65, 6.25, 38.5], [1.61, 4.43, 36.95], [1.65, 6.25, 35.39], [1.59, 4.41, 32.29], [1.64, 6.23, 30.74], [1.6, 4.41, 29.2], [-7.88, 11.68, 50.9], [-7.93, 9.86, 49.34], [-7.88, 11.68, 47.79], [-7.91, 9.87, 44.73], [-7.87, 11.69, 43.18], [-7.91, 9.87, 41.62], [-7.87, 11.69, 38.5], [-7.91, 9.87, 36.95], [-7.87, 11.69, 35.39], [-7.93, 9.84, 32.29], [-7.88, 11.66, 30.74], [-7.93, 9.85, 29.18], [-3.24, 3.52, 50.9], [1.71, 9.86, 49.34], [-3.24, 3.52, 47.79], [1.72, 9.87, 44.73], [-3.22, 3.53, 43.18], [1.72, 9.87, 41.62], [-3.22, 3.53, 38.5], [1.72, 9.87, 36.95], [-3.22, 3.53, 35.39], [1.7, 9.84, 32.3], [-3.24, 3.5, 30.75], [1.71, 9.85, 29.18], [3.3, 8.96, 50.9], [3.26, 7.14, 49.34], [3.3, 8.96, 47.79], [3.27, 7.15, 44.73], [3.32, 8.97, 43.18], [3.27, 7.15, 41.62], [3.32, 8.97, 38.5], [3.27, 7.15, 36.95], [3.31, 8.97, 35.39], [3.25, 7.13, 32.3], [3.3, 8.95, 30.74], [3.26, 7.15, 29.19], [-6.22, 14.4, 50.9], [-6.26, 12.58, 49.34], [-6.22, 14.4, 47.79], [-6.25, 12.59, 44.73], [-6.2, 14.41, 43.18], [-6.25, 12.59, 41.62], [-6.2, 14.41, 38.5], [-6.25, 12.59, 36.95], [-6.21, 14.4, 35.39], [-6.27, 12.57, 32.3], [-6.22, 14.39, 30.74], [-6.25, 12.56, 29.2], [-4.67, 11.68, 50.9], [-4.71, 9.86, 49.34], [-4.67, 11.68, 47.79], [-4.7, 9.87, 44.73], [-4.66, 11.69, 43.18], [-4.7, 9.87, 41.62], [-4.66, 11.69, 38.5], [-4.7, 9.87, 36.95], [-4.66, 11.69, 35.39], [-4.72, 9.83, 32.3], [-4.67, 11.66, 30.75], [-4.72, 9.85, 29.18], [-3.12, 8.96, 50.9], [-3.17, 7.14, 49.34], [-3.12, 8.96, 47.79], [-3.15, 7.15, 44.73], [-3.11, 8.97, 43.18], [-3.15, 7.15, 41.62], [-3.11, 8.97, 38.5], [-3.15, 7.15, 36.95], [-3.11, 8.97, 35.39], [-3.17, 7.12, 32.29], [-3.12, 8.94, 30.74], [-3.17, 7.13, 29.18], [-1.57, 6.24, 50.9], [-1.62, 4.42, 49.34], [-1.57, 6.24, 47.79], [-1.6, 4.43, 44.73], [-1.56, 6.25, 43.18], [-1.6, 4.43, 41.62], [-1.56, 6.25, 38.5], [-1.6, 4.43, 36.95], [-1.56, 6.25, 35.39], [-1.62, 4.41, 32.29], [-1.58, 6.22, 30.73], [-1.63, 4.4, 29.18], [-0.03, 3.52, 50.9], [-0.07, 1.7, 49.34], [-0.03, 3.52, 47.79], [-0.06, 1.71, 44.73], [-0.01, 3.53, 43.18], [-0.05, 1.71, 41.62], [-0.01, 3.53, 38.5], [-0.06, 1.71, 36.95], [-0.01, 3.53, 35.39], [-0.07, 1.69, 32.29], [-0.03, 3.51, 30.73], [-0.08, 1.69, 29.18], [-9.55, 8.96, 50.9], [-9.59, 7.14, 49.34], [-9.55, 8.96, 47.79], [-9.57, 7.15, 44.73], [-9.53, 8.97, 43.18], [-9.57, 7.15, 41.62], [-9.53, 8.97, 38.5], [-9.58, 7.15, 36.95], [-9.53, 8.97, 35.39], [-9.59, 7.13, 32.28], [-9.55, 8.95, 30.73], [-9.6, 7.12, 29.17], [-8.0, 6.24, 50.9], [-3.05, 12.58, 49.34], [-8.0, 6.24, 47.79], [-3.04, 12.59, 44.73], [-7.98, 6.25, 43.18], [-3.04, 12.59, 41.62], [-7.98, 6.25, 38.5], [-3.04, 12.59, 36.95], [-7.98, 6.25, 35.39], [-3.06, 12.57, 32.31], [-8.0, 6.22, 30.73], [-3.06, 12.55, 29.19], [-1.46, 11.68, 50.9], [-1.5, 9.86, 49.34], [-1.46, 11.68, 47.79], [-1.49, 9.87, 44.73], [-1.44, 11.69, 43.18], [-1.49, 9.87, 41.62], [-1.44, 11.69, 38.5], [-1.49, 9.87, 36.95], [-1.45, 11.69, 35.39], [-1.51, 9.83, 32.3], [-1.48, 11.66, 30.76], [-1.51, 9.85, 29.18], [-6.33, 8.96, 50.9], [-6.38, 7.14, 49.34], [-6.33, 8.96, 47.79], [-6.36, 7.15, 44.73], [-6.32, 8.97, 43.18], [-6.36, 7.15, 41.62], [-6.32, 8.97, 38.5], [-6.36, 7.15, 36.95], [-6.32, 8.97, 35.39], [-6.38, 7.13, 32.29], [-6.34, 8.94, 30.73], [-6.38, 7.12, 29.17], [-4.79, 6.24, 50.9], [-4.83, 4.42, 49.34], [-4.79, 6.24, 47.79], [-4.82, 4.43, 44.73], [-4.77, 6.25, 43.18], [-4.81, 4.43, 41.62], [-4.77, 6.25, 38.5], [-4.82, 4.43, 36.95], [-4.77, 6.25, 35.39], [-4.83, 4.41, 32.3], [-4.79, 6.23, 30.74], [-4.85, 4.39, 29.23]], "largest_force_eV_per_A": 0.073}, "notes_on_the_results": {"warnings": ["Bi₂Se₃O₁₀'s bare levels, and so the dipole, are those of its partly filled plane, and may be far from a real surface's. So may the line-up, where the crystals hardly bond.", "The comparison with measurements had no search of the whole zone, and took every spin–orbit shift from r²SCAN, so it doesn't test how the edges of Bi₂Se₃O₁₀ are found here."]}, "run_times": ["structure search with the learned potential PET-MAD and D3 (360 atoms): 1,576 s on 16 vCPUs (AMD EPYC).", "r²SCAN+rVV10 potentials and edges of a bulk crystal in our DFT code, 2 runs (6 to 30 atoms): 5 to 12 s each on 16 vCPUs (AMD EPYC, Intel Xeon).", "HSE06 band edges of a bulk crystal in our DFT code (30 atoms): 10 s on 60 vCPUs (AMD EPYC).", "HSE06 band edges of a bulk crystal in our DFT code (6 atoms): 6 s on 16 vCPUs (AMD EPYC).", "r²SCAN+rVV10 relaxation of a slab in our DFT code, 3 runs (180 to 360 atoms): 116 to 3,215 s each on 16 vCPUs (AMD EPYC, Intel Xeon).", "r²SCAN+rVV10 single point of a slab in our DFT code, 3 runs (180 to 360 atoms): 108 to 636 s each on 16 vCPUs (AMD EPYC, Intel Xeon).", "HSE06 band edges of Bi₂Se₃O₁₀, at listed points and over the zone, in our DFT code (30 atoms): 31 s on 16 vCPUs (Intel Xeon).", "HSE06 band edges of Bi₂Se₃O₁₀ over the zone, without and with spin–orbit coupling, each started from r²SCAN, in our DFT code (30 atoms): 659 s on 16 vCPUs (Intel Xeon).", "HSE06 band edges of MoS₂, at listed points and over the zone, in our DFT code (6 atoms): 10 s on 16 vCPUs (AMD EPYC)."]}